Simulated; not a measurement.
{"formula": "CrTi3Te8", "space_group": "R-3m", "property": "magnetic ground state among collinear orders", "method": {"name": "r²SCAN+rVV10", "program": "dft", "known_error": "On metals of V to Ni other than oxides and halides in our tests, it told rightly whether a magnet has a net moment or is an antiferromagnet in 82 of 96, made strong magnets' net moments 14% too large on average, and gave moments to 13 of 22 that have no magnetic order. Its competing phases and elements may have used any of our builds. Put on one zero, their energies agreed within 0.13 meV per atom in nine of ten, but about one magnetic run in fifty ended in another state."}, "notes": ["The moments are spins alone, and a site's is that within a sphere whose radius is about 0.4 of its atom's shortest bond.", "A label such as Te2 counts that element's sites, in the structure's order.", "The values with spin–orbit coupling rest on a further run, with no atom moved and the spins started along c. All the others leave it out.", "Plain r²SCAN's moments in the antiferromagnetic metals that we tested were about right where the measured ones are large, but 1 to 2 μB too high where those are about 2 μB or less. Plain r²SCAN also gives moments, small or large, to many metals that have no magnetic order."], "caution": "Some of these results are doubtful; see the notes after them.", "values": {"magnetic_order": "antiferromagnetic", "kind_of_order_is_decided_in_this_method": true, "net_moment_μB_per_formula_unit": 0.0, "site_moments_μB": {"Cr": [2.99, -2.99], "Te2": [0.04, -0.04]}, "with_spin_orbit": {"sizes_of_spin_moments_μB": {"Cr": 3.0}}, "without_it_on_the_same_k_points": {"sizes_of_spin_moments_μB": {"Cr": 2.99}}, "list_of_orders": [{"order": "the ground state's order (spins opposed in 2/3 of the Cr–Cr pairs at 7.52 Å and 2/3 at 8.11 Å)", "energy_meV_per_magnetic_atom": -9.9}, {"order": "spins opposed in 2/3 of the Cr–Cr pairs at 7.52 Å and 1/3 at 8.11 Å", "energy_meV_per_magnetic_atom": -7.6}, {"order": "spins opposed in none of the Cr–Cr pairs at 7.52 Å and all at 8.11 Å", "energy_meV_per_magnetic_atom": -3.3}, {"order": "parallel spins", "energy_meV_per_magnetic_atom": 0}]}, "structure": {"cell": {"a": 7.509, "c": 20.596}, "sites": [["Cr", "3a", 0, 0, 0], ["Ti", "9e", 0.5, 0, 0], ["Te", "6c", 0, 0, 0.2501], ["Te", "18h", 0.1649, 0.8351, 0.0824]], "relaxed_in": "r²SCAN+rVV10", "starting_structure": "a guess, made by putting other elements into a known structure and scaling its cell"}, "ground_state": {"method": "r²SCAN+rVV10", "program": "dft", "energy_above_hull_meV_per_atom": 14}, "notes_on_the_results": {"notes": ["By their coarse meshes of k-points, the list's energies can be several meV off.", "The crystal's relaxation began in space group C2/m with 12 atoms in the primitive cell, and ended within 0.03 Å of the higher symmetry of space group R-3m.", "Spins are opposed in 2/3 of the Cr–Cr pairs at 7.51 Å and in 2/3 at 8.12 Å. The spins form alternating (1 −1 2) layers, 5.5 Å apart. With its spins parallel, the net moment is 2.82 μB per formula unit, which counts the spin outside the spheres too.", "This is the lowest state found from nine collinear starts. The list's distances and energies, per Cr, are from rougher runs with fewer k-points, on the structure relaxed from parallel spins. With the two compared states relaxed and with the full k-points, this state lies 10.1 meV per Cr below parallel spins. The list leaves out the state without moments, which lies at +1750."]}}